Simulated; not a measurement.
{"series": "Tensile strength of the Σ5 (310)[001] symmetric tilt boundary of Mo (bcc) with guests, at 3.2 atoms per nm²", "what_changes": "the guest", "about": "These values are gathered from the members' own records, and the series may have further members that aren't given here. A pair of members is compared in the methods that have both. The methods disagree on it if two put it in opposite orders, each by more than any stated margin, and it's otherwise too close to tell if one is within that margin. Signs are counted likewise. A percentage is null where the mean size is within the margin. Agreement between methods doesn't show that they're right.", "quantities": [{"quantity": "the ideal tensile strength, in GPa", "methods_and_checks": ["Plane-wave PAW DFT in VASP 6.6.1 (our patched build, which its runs name), at 0 K, without vibrations or spin–orbit coupling. A periodic bicrystal is stretched along its boundaries' normal, with its width held at the bulk's and no shear strain, and its atoms are relaxed at each step. The strength is the highest normal stress on that path. r²SCAN, PBEsol and RPBE each have a path of their own, on their own lattice and with their own random shaking. The cell is too small for a crack or a dislocation to start locally, so this is an ideal strength, far above a real one. In our tests, other shaking and a finer k-mesh changed 15 strengths of six boundaries by a median 2%, but one by over 10% (Cu with Bi), and moved Cu's stresses before the peak by up to 9% of its strength, and Al's by about 5%. Merely rerunning an Ir boundary that rearranges changed its strength by up to 12%. Doubling the cell's narrow side lowered the strength of Mo's Σ5 (310) by 11%, and made the Σ3 (111) of Mo and W give way sooner too, but didn't change that of NiAl's Σ5 (310). A second code, our DFT code, with the unstretched cell's height and shear relaxed, gave seven r²SCAN strengths from 5% lower to 0.5% higher. This sort passed its lab check, of the sign of a guest's effect in metals, but with no margin. By the median of two or three boundaries, r²SCAN had the right sign for 36 of 37 pairs of guest and metal that mechanical tests find embrittled, and for 4 of 6 that they find strengthened. Three of those six changes are within 2% of zero, and it wrongly has Th weaken Ir by about 30%. Two more pairs had too few values. Most of the measurements are loose, and the strengths' sizes are unchecked."], "members": [{"member": "H as an interstitial", "r²SCAN": 27.2, "PBEsol": 29.9, "RPBE": 25.0}, {"member": "B as an interstitial", "r²SCAN": 31.4, "PBEsol": 33.5, "RPBE": 28.6}, {"member": "C as an interstitial", "r²SCAN": 33.6, "PBEsol": 34.0, "RPBE": 29.1}, {"member": "N as an interstitial", "note": "In PBEsol and RPBE, the boundary with N gave way in part before its highest stress, so that is a rearranged structure's, and may depend much on the steps and the shaking.", "r²SCAN": 26.0, "PBEsol": 29.4, "RPBE": 24.2}, {"member": "O as an interstitial", "note": "In r²SCAN and PBEsol, the boundary with O gave way in part before its highest stress, so that is a rearranged structure's, and may depend much on the steps and the shaking. In RPBE, the boundary with O left its starting form before its highest stress, as neighbours slid by over 1 Å, so that is a rearranged structure's.", "r²SCAN": 25.6, "PBEsol": 29.2, "RPBE": 22.6}, {"member": "Si in place of Mo", "r²SCAN": 29.6, "PBEsol": 30.0, "RPBE": 25.5}, {"member": "Re in place of Mo", "note": "In RPBE, the boundary with Re gave way in part before its highest stress, so that is a rearranged structure's, and may depend much on the steps and the shaking.", "r²SCAN": 27.8, "PBEsol": 29.8, "RPBE": 24.5}], "agreement": {"margin": 1.7, "all methods": {"on_each_member's_sign": {"agree": 7, "disagree": 0}, "on_each_pair's_order": {"agree": 10, "disagree": 0, "too_close_to_tell": 11}}, "PBEsol against r²SCAN": {"on_each_member's_sign": {"agree": 7, "disagree": 0}, "on_each_pair's_order": {"agree": 10, "disagree": 0, "too_close_to_tell": 11}, "mean_difference": 2.09, "mean_absolute_difference_as_percent_of_the_mean_size": 7.3, "mean_absolute_difference_in_changes_between_members_as_percent_of_their_mean_size": 43.8}, "RPBE against r²SCAN": {"on_each_member's_sign": {"agree": 7, "disagree": 0}, "on_each_pair's_order": {"agree": 12, "disagree": 0, "too_close_to_tell": 9}, "mean_difference": -3.1, "mean_absolute_difference_as_percent_of_the_mean_size": 10.8, "mean_absolute_difference_in_changes_between_members_as_percent_of_their_mean_size": 33.3}}}, {"quantity": "its change from that of the clean boundary, in per cent", "methods_and_checks": ["Plane-wave PAW DFT in VASP 6.6.1 (our patched build, which its runs name), at 0 K, without vibrations or spin–orbit coupling. A periodic bicrystal is stretched along its boundaries' normal, with its width held at the bulk's and no shear strain, and its atoms are relaxed at each step. The strength is the highest normal stress on that path. r²SCAN, PBEsol and RPBE each have a path of their own, on their own lattice and with their own random shaking. The cell is too small for a crack or a dislocation to start locally, so this is an ideal strength, far above a real one. In our tests, other shaking and a finer k-mesh changed 15 strengths of six boundaries by a median 2%, but one by over 10% (Cu with Bi), and moved Cu's stresses before the peak by up to 9% of its strength, and Al's by about 5%. Merely rerunning an Ir boundary that rearranges changed its strength by up to 12%. Doubling the cell's narrow side lowered the strength of Mo's Σ5 (310) by 11%, and made the Σ3 (111) of Mo and W give way sooner too, but didn't change that of NiAl's Σ5 (310). A second code, our DFT code, with the unstretched cell's height and shear relaxed, gave seven r²SCAN strengths from 5% lower to 0.5% higher. This sort passed its lab check, of the sign of a guest's effect in metals, but with no margin. By the median of two or three boundaries, r²SCAN had the right sign for 36 of 37 pairs of guest and metal that mechanical tests find embrittled, and for 4 of 6 that they find strengthened. Three of those six changes are within 2% of zero, and it wrongly has Th weaken Ir by about 30%. Two more pairs had too few values. Most of the measurements are loose, and the strengths' sizes are unchecked."], "members": [{"member": "H as an interstitial", "r²SCAN": -12.1, "PBEsol": -4.4, "RPBE": -5.4}, {"member": "B as an interstitial", "r²SCAN": 1.6, "PBEsol": 6.9, "RPBE": 8.1}, {"member": "C as an interstitial", "r²SCAN": 8.7, "PBEsol": 8.7, "RPBE": 9.9}, {"member": "N as an interstitial", "note": "In PBEsol and RPBE, the boundary with N gave way in part before its highest stress, so that is a rearranged structure's, and may depend much on the steps and the shaking.", "r²SCAN": -15.7, "PBEsol": -6.2, "RPBE": -8.8}, {"member": "O as an interstitial", "note": "In r²SCAN and PBEsol, the boundary with O gave way in part before its highest stress, so that is a rearranged structure's, and may depend much on the steps and the shaking. In RPBE, the boundary with O left its starting form before its highest stress, as neighbours slid by over 1 Å, so that is a rearranged structure's.", "r²SCAN": -17.2, "PBEsol": -6.7, "RPBE": -14.6}, {"member": "Si in place of Mo", "r²SCAN": -4.4, "PBEsol": -4.3, "RPBE": -3.5}, {"member": "Re in place of Mo", "note": "In RPBE, the boundary with Re gave way in part before its highest stress, so that is a rearranged structure's, and may depend much on the steps and the shaking.", "r²SCAN": -10.2, "PBEsol": -4.9, "RPBE": -7.2}], "agreement": {"margin": 10.0, "all methods": {"on_each_member's_sign": {"agree": 0, "disagree": 0, "too_close_to_tell": 7}, "on_each_pair's_order": {"agree": 9, "disagree": 0, "too_close_to_tell": 12}}, "PBEsol against r²SCAN": {"on_each_member's_sign": {"agree": 0, "disagree": 0, "too_close_to_tell": 7}, "on_each_pair's_order": {"agree": 9, "disagree": 0, "too_close_to_tell": 12}, "mean_difference": 5.49, "mean_absolute_difference_as_percent_of_the_mean_size": null, "mean_absolute_difference_in_changes_between_members_as_percent_of_their_mean_size": 43.9}, "RPBE against r²SCAN": {"on_each_member's_sign": {"agree": 1, "disagree": 0, "too_close_to_tell": 6}, "on_each_pair's_order": {"agree": 10, "disagree": 0, "too_close_to_tell": 11}, "mean_difference": 3.97, "mean_absolute_difference_as_percent_of_the_mean_size": null, "mean_absolute_difference_in_changes_between_members_as_percent_of_their_mean_size": 27.4}}}]}